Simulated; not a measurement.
{"property": "segregation of a dopant, solute or vacancy to a planar fault", "host": "Ru", "host_structure": "hcp", "fault": "top of the slip by 1/3[-1 2 -1 0] on (1 0 -1 0)", "guest": "Pd on a site of Ru", "series": ["Guests on sites of Ru at the top of the slip by 1/3[-1 2 -1 0] on (1 0 -1 0) in hcp Ru"], "definition": "A segregation energy is that of the cell with the guest at a site, less that with it at the reference, 10.2 Å from the fault's middle. A negative one means that the fault binds the guest. The crystal has slipped by 0.40 of the vector, where its energy is highest, so a negative one lowers the barrier to slip.", "method": "r²SCAN, with plane waves and PAW, in a fixed periodic cell of 144 sites, in which the faults lie 21 Å apart and the guest 10.1 Å from its images. The learned potential PET-MAD, which knows no charge, relaxed 15 starts, with the guest or its neighbours pushed off each site. r²SCAN relaxed every atom, from each ideal site, keeping each start's symmetry, with each atomic plane's centre held sideways. The plane waves faded out smoothly about a cutoff of 450 eV, with Gaussian smearing of 0.2 eV, and energies are taken to zero width. It was relaxed on 4×4×1 k-points, and its energy is on 6×6×2. The DFT code's search for lower electronic states ran on each final structure, on the coarser mesh, and included magnetic ones. PBEsol and RPBE repeated the main sites as single points on r²SCAN's structures, at 360 and 360 eV. The structures were scaled by 0.996 for PBEsol and 1.011 for RPBE, which brings the pure host to that functional's own volume. There is no spin–orbit coupling, and no vibration or temperature. Neighbours are listed out to 3.22 Å, or to 1.22 times the nearest one's distance if that is more.", "known_errors": "These segregation energies haven't been checked against measurements. Wider or longer cells, or denser k-meshes, moved the energies of ten substitutional solutes in nonmagnetic elemental metals by 0.005 eV (5%) on average, and at most by 0.02. Larger cells weren't tried in compounds. A search with three times the starts and no symmetry changed one of 13 cases drawn at random, none of them an interstitial, by over 0.01 eV. That was Ni in TiN, by 0.06, which can leave its site in several directions. A metal's expansion is an estimate, corrected by the finer mesh's stress and a guessed stiffness, and can differ by 0.05 Å from its relaxed structure's.", "doubts": ["Some of these results are doubtful; see the notes after them."], "segregation_energy_on_the_site_nearest_the_fault's_middle_eV": {"r2SCAN": -0.344, "PBEsol": -0.323, "RPBE": -0.33}, "agreement": "The methods agree on the sign. They span 0.021, or 6% of their mean size.", "sites": [{"height_ang": -0.83, "segregation_energy_eV": {"r2SCAN": -0.344, "PBEsol": -0.323, "RPBE": -0.33}, "r2SCAN": {"without_the_guest": {"neighbours_ang": "1 Ru at 2.570, 4 Ru at 2.678, 2 Ru at 2.704, 2 Ru at 2.724, 2 Ru at 2.911, 2 Ru at 3.152", "bader_charge_e": 0.0}, "neighbours_ang": "1 Ru at 2.576, 2 Ru at 2.698, 2 Ru at 2.713, 1 Ru at 2.729, 1 Ru at 2.736, 1 Ru at 2.751, 1 Ru at 2.772, 2 Ru at 2.908, 2 Ru at 3.169", "move_off_the_site_ang": 0.02, "bader_charge_e": -0.27, "segregation_on_the_coarser_mesh_eV": -0.336}}, {"height_ang": -1.73, "segregation_energy_eV": {"r2SCAN": -0.166, "PBEsol": -0.166, "RPBE": -0.165}, "r2SCAN": {"without_the_guest": {"neighbours_ang": "1 Ru at 2.570, 2 Ru at 2.589, 2 Ru at 2.639, 4 Ru at 2.678, 2 Ru at 2.704", "bader_charge_e": 0.0}, "neighbours_ang": "1 Ru at 2.590, 2 Ru at 2.645, 1 Ru at 2.699, 2 Ru at 2.707, 1 Ru at 2.711, 2 Ru at 2.725, 2 Ru at 2.731", "move_off_the_site_ang": 0.05, "bader_charge_e": -0.3, "segregation_on_the_coarser_mesh_eV": -0.172}}, {"height_ang": -3.2, "segregation_energy_eV": {"r2SCAN": 0.022}, "r2SCAN": {"without_the_guest": {"neighbours_ang": "2 Ru at 2.589, 4 Ru at 2.647, 2 Ru at 2.704, 4 Ru at 2.725", "bader_charge_e": 0.01}, "neighbours_ang": "2 Ru at 2.636, 4 Ru at 2.672, 2 Ru at 2.723, 2 Ru at 2.728, 2 Ru at 2.750", "move_off_the_site_ang": 0.03, "bader_charge_e": -0.27, "segregation_on_the_coarser_mesh_eV": 0.012}}, {"height_ang": -8.68, "segregation_energy_eV": {"r2SCAN": 0.052}, "r2SCAN": {"without_the_guest": {"neighbours_ang": "6 Ru at 2.642, 2 Ru at 2.696, 4 Ru at 2.704", "bader_charge_e": 0.0}, "neighbours_ang": "6 Ru at 2.673, 6 Ru at 2.722", "move_off_the_site_ang": 0.0, "bader_charge_e": -0.28, "segregation_on_the_coarser_mesh_eV": 0.052}}, {"height_ang": 10.25, "role": "the reference", "stands_at_eV": 0.0, "r2SCAN": {"without_the_guest": {"neighbours_ang": "6 Ru at 2.642, 6 Ru at 2.705", "bader_charge_e": 0.0}, "neighbours_ang": "4 Ru at 2.670, 2 Ru at 2.676, 3 Ru at 2.723, 3 Ru at 2.729", "move_off_the_site_ang": 0.0, "bader_charge_e": -0.28}}], "relaxation_volume_at_the_reference_from_the_cell's_pressure_r2SCAN_ang3": 1.2, "clean_fault_r2SCAN": {"energy_mJ_per_m2": 1213, "expansion_along_the_normal_ang": 0.19, "volume_for_each_site_ang3": 13.62}, "perfect_crystal_r2SCAN": {"space_group": "P6_3/mmc (194)", "unstrained_cell_to_which_the_indices_refer": {"a_ang": 2.704, "b_ang": 2.704, "c_ang": 4.263, "alpha": 90.0, "beta": 90.0, "gamma": 120.0}, "bulk_modulus_at_fixed_shape_and_sites_GPa": 338}, "structures_r2SCAN": {"about": "The atoms are those nearest the guest, in Å from it, with z along the fault's normal.", "cell_ang": [[5.409, -8.525, 0.0], [5.409, 8.525, 0.0], [0.27, 0.0, 21.272]], "at_a_height_of_-0.83_ang": ["Pd 0.000 0.000 0.000", "Ru 0.278 0.000 2.561", "Ru 1.351 2.150 -0.912", "Ru 1.351 -2.150 -0.912", "Ru -1.357 2.166 -0.911", "Ru -1.357 -2.166 -0.911", "Ru -2.729 0.000 -0.019", "Ru 2.736 0.000 -0.015", "Ru -1.363 0.000 -2.389", "Ru 1.369 0.000 -2.410", "Ru -1.086 2.138 1.645", "Ru -1.086 -2.138 1.645", "Ru 1.631 2.155 1.655", "Ru 1.631 -2.155 1.655", "Ru -2.433 0.000 2.536", "Ru -0.002 2.125 -3.179", "Ru -0.002 -2.125 -3.179", "Ru 2.966 0.000 2.539", "Ru 0.002 4.266 -0.014", "Ru 0.002 -4.266 -0.014", "Ru 0.272 2.139 4.014", "Ru 0.272 -2.139 4.014", "Ru -3.786 -2.124 1.647", "Ru -3.786 2.124 1.647", "Ru -4.058 -2.138 -0.910", "Ru -4.058 2.138 -0.910", "Ru -2.706 -2.133 -3.180", "Ru -2.706 2.133 -3.180", "Ru 2.707 2.134 -3.180", "Ru 2.707 -2.134 -3.180"], "at_the_reference": ["Pd 0.000 0.000 0.000", "Ru -1.359 -2.162 0.780", "Ru -1.359 2.162 0.780", "Ru 1.358 -2.162 0.780", "Ru 1.358 2.162 0.780", "Ru 0.000 -2.164 -1.575", "Ru 0.000 2.164 -1.575", "Ru 2.721 0.000 0.007", "Ru -2.722 0.000 0.006", "Ru 1.366 0.000 2.358", "Ru -1.366 0.000 2.359", "Ru -1.359 0.000 -2.368", "Ru 1.359 0.000 -2.368", "Ru 0.000 -2.128 3.122", "Ru 0.000 2.128 3.122", "Ru 2.702 -2.131 -1.565", "Ru 2.702 2.131 -1.565", "Ru -2.702 -2.131 -1.565", "Ru -2.702 2.131 -1.565", "Ru 0.000 4.268 0.001", "Ru 0.000 -4.268 0.001", "Ru 4.059 -2.132 0.776", "Ru 4.059 2.132 0.776", "Ru -1.353 -2.135 -3.904", "Ru -1.353 2.135 -3.904", "Ru 1.352 -2.135 -3.904", "Ru 1.352 2.135 -3.904", "Ru 2.706 -2.134 3.126", "Ru 2.706 2.134 3.126", "Ru -2.706 -2.134 3.126"]}, "notes_on_the_results": {"doubts": ["The two farthest sites differ by 0.052 eV, or 15% of the largest energy near the fault, so the reference is that uncertain."]}, "run_times": ["r²SCAN relaxation of the perfect crystal, in the DFT code (2 atoms): 19 s on 8 vCPUs (AMD EPYC).", "r²SCAN single points of the perfect crystal, in the DFT code (18 atoms): 277 s on 8 vCPUs (AMD EPYC).", "r²SCAN relaxations and single points along a slip, in the DFT code (18 atoms): 1,127 s on 16 vCPUs (AMD EPYC).", "a search of a guest's sites and forms on the learned potential PET-MAD (144 atoms): 85 s on 16 vCPUs (AMD EPYC).", "r²SCAN runs of the wide cell without a guest, in the DFT code, 2 runs (144 atoms): 134 to 1,258 s each on 16 vCPUs (AMD EPYC).", "r²SCAN relaxation and single point of a guest at one site, in the DFT code, 5 runs (144 atoms): 3,737 to 4,180 s each on 16 vCPUs (AMD EPYC).", "PBEsol search for the perfect crystal's volume, in the DFT code (2 atoms): 7 s on 8 vCPUs (AMD EPYC).", "PBEsol single points on r²SCAN's structures, in the DFT code, 3 runs (144 atoms): 721 to 867 s each on 16 vCPUs (AMD EPYC, Intel Xeon).", "RPBE search for the perfect crystal's volume, in the DFT code (2 atoms): 9 s on 8 vCPUs (AMD EPYC).", "RPBE single points on r²SCAN's structures, in the DFT code, 3 runs (144 atoms): 778 to 851 s each on 16 vCPUs (AMD EPYC, Intel Xeon)."]}